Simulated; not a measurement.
{"series": "Sb at the grain boundaries of Ni (fcc)", "what_changes": "the boundary", "about": "These values are gathered from the members' own records, and the series may have further members that aren't given here. A pair of members is compared in the methods that have both. The methods disagree on it if two put it in opposite orders, each by more than any stated margin, and it's otherwise too close to tell if one is within that margin. Signs are counted likewise. A percentage is null where the mean size is within the margin. Agreement between methods doesn't show that they're right.", "quantities": [{"quantity": "segregation energy, in eV: the guest's lowest form at the boundary less its lowest in the bulk, so negative where it's bound", "methods_and_checks": ["In our tests on 14 cases in metals, twice the area moved the lowest segregation energy by 0.04 eV on average (6% of the mean size, and at most 0.20 eV), and the change in the work of separation by 0.05 eV on average (5% of the mean size, and at most 0.39 eV). Harder searches on other potentials found a form over 0.05 eV lower, in the bulk or at the boundary, in none of 40 random cases, and on the faces in 1 of 40. This sort missed its lab check, of segregation energies in metals. Differences between guests' enthalpies in one metal were off by 0.43 eV, or 139% of their measured size. The median of three of our higher-energy boundaries stood for a polycrystal. Ours is the lowest site's energy at 0 K, while a measurement is made hot, and averages over many sites."], "members": [{"member": "Σ9 (221)[1-10] symmetric tilt boundary"}, {"member": "Σ5 (310)[001] symmetric tilt boundary"}, {"member": "Σ5 (210)[001] symmetric tilt boundary"}]}, {"quantity": "change in the ideal work of separation, in eV for each guest, when the boundary is parted into two free faces, with the guest in its lowest form on or just under either face", "methods_and_checks": ["In our tests on 14 cases in metals, twice the area moved the lowest segregation energy by 0.04 eV on average (6% of the mean size, and at most 0.20 eV), and the change in the work of separation by 0.05 eV on average (5% of the mean size, and at most 0.39 eV). Harder searches on other potentials found a form over 0.05 eV lower, in the bulk or at the boundary, in none of 40 random cases, and on the faces in 1 of 40. This sort passed its lab check, of the sign of a guest's effect on cohesion in metals. Most of those measurements are loose, and the size of the change is unchecked."], "members": [{"member": "Σ9 (221)[1-10] symmetric tilt boundary"}, {"member": "Σ5 (310)[001] symmetric tilt boundary"}, {"member": "Σ5 (210)[001] symmetric tilt boundary"}]}]}